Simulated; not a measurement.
{"property": "how strain changes a point defect's energies", "host": "zinc-blende ZnSe", "formula": "ZnSe", "defect": "In on a site of Zn", "symbol": "In_Zn", "method": "Plane-wave PAW DFT, in a supercell of 256 sites with one k-point away from Γ, Gaussian smearing of 0.01 eV and no symmetry, at 0 K and without vibrations, dispersion or spin–orbit coupling. Each charge starts from its own lowest site, structure and spin, which a search of many sites, rebonded shapes and random moves had found in r²SCAN and HSE06, without strain and with an older build. HSE06 relaxed the atoms to 0.005 eV/Å without strain, and to 0.01 at each strain of the series. DD-r²SCAN and r²SCAN each moved the atoms again, without strain. Each method has its own lattice and elastic constants, and its cutoff's middle is 390 eV in HSE06, 450 eV in DD-r²SCAN and 450 eV in r²SCAN. DD-r²SCAN is a dielectric-dependent global hybrid on r²SCAN, whose 15.6% of exact exchange is the inverse of r²SCAN's optical permittivity. G₀W₀ gives only the slope of the host's gap, on r²SCAN's orbitals and lattice and among 6×6×6 k-points. Each relaxed cell was searched for lower electronic states. A strained one starts from the unstrained structure and magnetic order, so another form may come lower under strain. Dipoles come from the stress less the perfect supercell's, averaged over the defect's own symmetry. Charged formation energies have Kumagai and Oba's correction, with r²SCAN's static permittivity and its slope in the strain. Their dipoles take the band edge's own slope, in place of the program's estimated offset.", "known_error": "Against measurements, and as a share of their mean size, HSE06 missed the volumes of 12 dopants in Si, Ge, GaAs and diamond by 20% on average, the pressure shifts of 16 levels in Si, Ge, GaAs and InP by 19%, and the traceless dipoles of 6 defects in Si and diamond by 26%, with every clear sign right. Most of those levels' shifts are largely the band's own. No other host was checked, and so no oxide or nitride.", "definitions": "Strain and stress are positive in tension. The conventional cell's a lies along x and its b in the plane of x and y, and tensors are listed as xx, yy, zz, yz, xz and xy. The elastic dipole is minus the formation energy's slope in the strain, with the atoms' chemical potentials fixed. The relaxation volume is that energy's slope in the pressure, where 1 Å³ is 6.24 meV/GPa. It's the crystal's change of volume at a fixed number of sites. An atom's listed neighbours are only its nearest, and may leave out bonds that are over about a tenth longer. A charged defect's values depend on where its electrons go, and have the Fermi level tied to the valence band's top unless they name the conduction band. Where a strain splits either edge, dipoles and slopes take its mean, while the series takes the highest valence state and the lowest conduction one. Under biaxial strain the crystal is a film on the named plane with a free face, and under uniaxial stress a bar along the named direction with free sides, both by linear elasticity.", "notes": [], "host_crystal": {"space_group": "F-43m", "a_b_c_Å": {"HSE06": [5.701, 5.701, 5.701], "DD-r²SCAN": [5.664, 5.664, 5.664], "r²SCAN": [5.667, 5.667, 5.667]}, "volume_per_atom_Å3": {"HSE06": 23.16, "DD-r²SCAN": 22.71, "r²SCAN": 22.74}, "bulk_modulus_GPa": {"HSE06": 62, "DD-r²SCAN": 67, "r²SCAN": 65}, "elastic_constants_in_HSE06_GPa": {"C11": 87, "C12": 50, "C44": 40}, "band_gap_eV": {"HSE06": 2.34, "DD-r²SCAN": 2.82, "r²SCAN": 1.88}, "gap_under_pressure_meV_per_GPa": {"HSE06": 72.1, "DD-r²SCAN": 69.9, "r²SCAN": 65.6, "G₀W₀": 77.5}, "dipole_to_add_per_unit_charge_for_the_conduction_band_in_HSE06_eV": [4.5, 4.5, 4.5, 0.0, 0.0, 0.0]}, "states": [{"charge": 1, "net_spin_μB": 0, "structure_in_HSE06": {"point_group_within_0.04_Å": "-43m", "in_words": "One In has 4 Se at 2.59 Å, and lies on a site of Zn, which in the perfect crystal has 4 neighbours at a mean 2.47 Å.", "nearest_atoms_Å": ["In 0.00 0.00 0.00", "Se 1.50 1.49 1.49", "Se 1.49 -1.50 -1.50", "Se -1.49 1.49 -1.50", "Se -1.49 -1.50 1.49"]}, "Bader_charges_and_volumes_in_HSE06": "In +1.17 e and 20.5 Å³; the perfect host's Se -0.86 e and 31.6 Å³; the perfect host's Zn +0.86 e and 14.7 Å³", "elastic_dipole_eV": {"HSE06": [5.5, 5.5, 5.5, 0.0, 0.0, 0.0], "DD-r²SCAN": [5.9, 5.9, 5.9, 0.0, 0.0, 0.0], "r²SCAN": [6.1, 6.1, 6.1, 0.0, 0.0, 0.0]}, "relaxation_volume_Å3": {"HSE06": 14.1, "DD-r²SCAN": 14.2, "r²SCAN": 15.0}, "relaxation_volume_with_the_Fermi_level_at_the_conduction_band_Å3": {"HSE06": 25.6, "DD-r²SCAN": 25.4, "r²SCAN": 25.5}, "slopes_of_the_formation_energy": {"meV_per_%_of_biaxial_strain": {"(0 0 1)": {"HSE06": -46, "DD-r²SCAN": -49, "r²SCAN": -50}}, "meV_per_%_of_strain_under_uniaxial_stress": {"[1 1 0]": {"HSE06": -23, "DD-r²SCAN": -25, "r²SCAN": -25}}}}], "agreement_of_the_methods": "Each of the defect's volumes and slopes has 3 methods. Of the 4 that aren't close to zero, they agree on every sign, and their range is a median 7% of the largest size.", "series_in_HSE06": {"hydrostatic_pressure": {"volume_change_%": [-1.5, 0.0, 1.5], "pressure_GPa": [0.97, 0.0, -0.9], "band_gap_eV": [2.405, 2.338, 2.271], "charge_+1": {"change_in_formation_energy_meV": [84, 0, -80], "the_same_at_the_conduction_band_meV": [151, 0, -147], "mean_distance_from_In_to_its_4_nearest_Se_Å": [2.579, 2.588, 2.597]}}, "biaxial_strain_on_(0 0 1)": {"strain_%": [-2.0, -1.0, 0.0, 1.0, 2.0], "stress_GPa": [-1.68, -0.82, 0.0, 0.77, 1.49], "volume_change_per_unit_strain": 0.85, "band_gap_eV": [2.349, 2.346, 2.338, 2.247, 2.16], "rise_of_the_valence_top_beyond_its_mean_slope_meV": [60, 28, 0, 51, 98], "what_spin–orbit_coupling_would_add_to_that_rise_meV": [1, 0, 0, -23, -39], "charge_+1": {"change_in_formation_energy_meV": [153, 75, 0, 5, 6], "the_same_at_the_conduction_band_meV": [164, 83, 0, -86, -172], "mean_distance_from_In_to_its_4_nearest_Se_Å": [2.578, 2.583, 2.588, 2.593, 2.599]}}, "uniaxial_stress_along_[1 1 0]": {"strain_%": [-1.0, 0.0, 1.0], "stress_GPa": [-0.81, 0.0, 0.78], "volume_change_per_unit_strain": 0.43, "band_gap_eV": [2.31, 2.338, 2.292], "rise_of_the_valence_top_beyond_its_mean_slope_meV": [45, 0, 26], "what_spin–orbit_coupling_would_add_to_that_rise_meV": [-20, 0, -5], "charge_+1": {"change_in_formation_energy_meV": [68, 0, 2], "the_same_at_the_conduction_band_meV": [40, 0, -43], "mean_distance_from_In_to_its_4_nearest_Se_Å": [2.586, 2.588, 2.591]}}}, "run_times": ["HSE06 relaxation and search for lower states of the perfect supercell, in the DFT code (256 atoms): 89 s on one H100.", "HSE06 relaxation and search for lower states, in the DFT code (256 atoms): 102 s on one H100.", "HSE06 relaxations and searches for lower states under strain of the perfect supercell, in the DFT code, 3 runs (256 atoms): 170 to 328 s each on one H100.", "HSE06 relaxations and searches for lower states under strain, in the DFT code (256 atoms): 715 s on one H100.", "DD-r²SCAN relaxation and search for lower states of the perfect supercell, in the DFT code (256 atoms): 132 s on one H100.", "DD-r²SCAN relaxation and search for lower states, in the DFT code (256 atoms): 141 s on one H100.", "r²SCAN relaxation and search for lower states of the perfect supercell, in the DFT code (256 atoms): 343 s on 32 vCPUs (Intel Xeon).", "r²SCAN relaxation and search for lower states, in the DFT code (256 atoms): 580 s on 32 vCPUs (AMD EPYC 9755)."]}